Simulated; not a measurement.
{"series": "Thermal ALD on ZrSi₂(021) from ZrI4", "what_changes": "the co-reactant", "about": "These values are gathered from the members' own records, and the series may have further members that aren't given here. A pair of members is compared in the methods that have both. The methods disagree on it if two put it in opposite orders, each by more than any stated margin, and it's otherwise too close to tell if one is within that margin. Signs are counted likewise. A percentage is null where the mean size is within the margin. Agreement between methods doesn't show that they're right.", "quantities": [{"quantity": "the lowest temperature at which the film grows, limited or not, in K", "methods_and_checks": ["Our own mean-field simulations of thermal ALD on one face of the film, every 25 °C from 50 to 650 °C, with rate constants from plane-wave DFT: rev-vdW-DF2's structures and vibrations, and each functional's single points. The model has only the film's own surface and buries free carbon only where a quantity says so, so it can miss the decomposition that ends a real window. It assumes that by-products never return, so that an uphill cycle can run, that a dose of Si or B limits itself, and that just one layer of a compound film can react in a cycle, and mixes freely. It also assumes that H and a co-reactant's own species don't crowd the precursor's, though in DFT's layers they do. Many windows rest on that, so a note gives rev-vdW-DF2's value with shared crowding where it differs. Each cycle has its own list of steps, whose choice can change a carbon-bearing precursor's growth hundreds of times, and decide whether there is any. A full layer can jam, since a step's products need their whole size in it, which can give a false lack of growth. Growth can be very sensitive to those sizes: making one residue 7% smaller cut one cycle's a hundredfold, and giving fragments that differ only in H their own sizes, in place of one, moved some onsets by over 200 K, in several functionals alike. Growth counts as the film's where it's near its composition, the precursor doesn't go on depositing with its residues, and no one foreign solid stays favoured, with over one atom a nm² of its foreign elements on the face, through all the doses (in unlimited growth, the precursor's) of the last cycle, or of most of the last ones where they swing. One usually is after some dose, so a real film may be impure. Growth doesn't count as self-limited where a longer dose of the precursor, or of a co-reactant with Al or Zn, was found to raise the deposit steeply, to several layers. All four functionals put every checked deposition from a halide, a carbonyl or RuO4 too far uphill, by about half of its enthalpy's mean size, so a lack of growth, or etching, may be false even where they agree. This model missed our pass mark against published processes (70% of each outcome right, and temperatures within 50 K, better than guessing their median and 75% in order). So did an earlier version, whose cases guided its changes. It ran at its own doses, on flat faces, and is fitted to no case, but wasn't built blind to any. Growth counted, self-limited or not, at any temperature that the paper tried, unless one foreign solid stayed favoured. The figures are rev-vdW-DF2's. Its new cases are too few for a pass. Of 6 processes that grew the metal, it grew it in 3, but all of those are just old cases with one more dose. In 6 that grew an oxide or a nitride, it grew no metal, but nothing else either. For 7 precursors, its temperatures of decomposition were a mean 219 K from the published ones (42% of the absolute temperature; +162 K with its sign), or 120 K (23%; +40 K) if their carbon can become graphite, against 85 K for guessing their median. Many of the published ones are only upper bounds, and one is disputed. On the old cases, which are no test of the changes, it grew the metal in 19 of the 24 that did (RPBE in 4, and rev-vdW-DF2 in 2 if every adsorbate crowds every other), and wrongly in 3 of the 11 that didn't. It was off by 78 K (16%; +58 K) in 18 lowest reported temperatures of growth, against 47 K for guessing, and by 267 K (50%; +255 K) in 8 of decomposition, or 126 K (24%; +37 K) with graphite, against 86 K. Temperatures outside 50 to 650 °C count as those ends, and without graphite 9 of the 15 precursors didn't decompose below 650 °C. Most of the processes that grew the metal burn the ligands of Ru, Rh or Ir, and none confirms the model's growth from a chloride, or of a silicide or an aluminide. The model also missed our pass mark on published processes for Co, Cu, Ni, Pt, W and four nitrides, with no silicide or aluminide among them. They were listed beforehand, but the model was then changed after runs on closely related cycles, and a few weren't calculated. In rev-vdW-DF2 it grew the metal in 13 of 15 that did (7 if every adsorbate crowds every other, and 4 in RPBE), though two of those were only a Cu precursor's own decomposition. The count stayed at 13 until more of nitrogen's steps were added, which made it 14, but that came after these results had been seen, so the gain is no test. It grew the metal in just 2 of 12 more that had been set aside as poorer tests. It grew a conducting nitride in 2 of 10 that did, and only from 450 °C. Of 28 that gave an oxide, another nitride or nothing, it wrongly grew the conductor in 11 (4 with that crowding), and nothing in 14. With O₂ or O₃ as the only co-reactant, all 12 processes of Co, Cu, Ni and W really gave oxides, but it gave the metal in 7. It was off by a mean 122 K (23% of the absolute temperature; +89 K with its sign) in 11 lowest reported temperatures of growth, most of all on the nitrides, against 79 K for guessing their median. In 11 temperatures of decomposition, many only bounds and none on Cu or Ni, it was off by 264 K (51%; +264 K), or 135 K (26%; +84 K) with graphite, against 66 K. Those figures count as 650 °C the 2 that didn't grow below that, and the 7 that didn't decompose (1 with graphite)."], "members": [{"member": "Si2Cl6 and then H2", "note": "None up to 923 K in r²SCAN+rVV10, optB88-vdW and RPBE. With shared crowding, none. In rev-vdW-DF2 at 500 °C more of the metal goes into ZrSi than into ZrSi2. It counts as the film because the whole deposit is within 9 at.% of its composition.", "rev-vdW-DF2": 773.0}, {"member": "Si2H6", "note": "None up to 923 K in RPBE.", "rev-vdW-DF2": 573.0, "r²SCAN+rVV10": 698.0, "optB88-vdW": 573.0}, {"member": "Si3H8", "note": "None up to 923 K in RPBE.", "rev-vdW-DF2": 573.0, "r²SCAN+rVV10": 698.0, "optB88-vdW": 598.0}, {"member": "SiCl4 and then H2", "note": "None up to 923 K in r²SCAN+rVV10 and RPBE. With shared crowding, 923 K. ", "rev-vdW-DF2": 848.0, "optB88-vdW": 898.0}, {"member": "SiH2Cl2", "note": "None up to 923 K in RPBE. With shared crowding, 823 K. ", "rev-vdW-DF2": 798.0, "r²SCAN+rVV10": 823.0, "optB88-vdW": 823.0}, {"member": "SiH2I2", "note": "None up to 923 K in RPBE. With shared crowding, 823 K. Near or below the simulated amounts of I*, DFT's layers rebuild the face or react, so their saturation is unsure, and a real face may go on reacting.", "rev-vdW-DF2": 773.0, "r²SCAN+rVV10": 773.0, "optB88-vdW": 798.0}, {"member": "SiH3CH3", "note": "None up to 923 K in rev-vdW-DF2, r²SCAN+rVV10, optB88-vdW and RPBE. With shared crowding, 773 K. The cycles already deposit from 723 K in rev-vdW-DF2 (solid C), 848 K in r²SCAN+rVV10 (solid C) and 723 K in optB88-vdW (solid C), and only the favouring of that solid keeps this from counting. How much of it would form wasn't calculated. "}, {"member": "SiH3Cl", "note": "None up to 923 K in RPBE. With shared crowding, 723 K. ", "r²SCAN+rVV10": 723.0}, {"member": "SiH3N(CH3)2", "note": "None up to 923 K in rev-vdW-DF2, r²SCAN+rVV10, optB88-vdW and RPBE. With shared crowding, 673 K. The cycles already deposit from 698 K in rev-vdW-DF2 (solid C), 773 K in r²SCAN+rVV10 (solid SiC) and 698 K in optB88-vdW (solid C), and only the favouring of that solid keeps this from counting. How much of it would form wasn't calculated. Near or below the simulated amounts of N*, DFT's layers rebuild the face or react, so their saturation is unsure, and a real face may go on reacting."}, {"member": "SiH4", "note": "None up to 923 K in RPBE. With shared crowding, 673 K. ", "rev-vdW-DF2": 573.0, "r²SCAN+rVV10": 698.0, "optB88-vdW": 573.0}, {"member": "SiH4 and then H2", "note": "None up to 923 K in RPBE. With shared crowding, 673 K. ", "rev-vdW-DF2": 573.0, "r²SCAN+rVV10": 698.0, "optB88-vdW": 573.0}, {"member": "SiHCl3 and then H2", "note": "None up to 923 K in rev-vdW-DF2, optB88-vdW and RPBE. With shared crowding, 898 K. In rev-vdW-DF2 at 375 °C a dose converts or removes nearly all of the main solid in the one layer within reach, so with a deeper reach it might go on. Near or below the simulated amounts of Cl*, DFT's layers rebuild the face or react, so their saturation is unsure, and a real face may go on reacting.", "r²SCAN+rVV10": 923.0}]}, {"quantity": "the width of the film's window of self-limited growth up to 400 °C, in K (25 for each temperature in it)", "methods_and_checks": ["Our own mean-field simulations of thermal ALD on one face of the film, every 25 °C from 50 to 650 °C, with rate constants from plane-wave DFT: rev-vdW-DF2's structures and vibrations, and each functional's single points. The model has only the film's own surface and buries free carbon only where a quantity says so, so it can miss the decomposition that ends a real window. It assumes that by-products never return, so that an uphill cycle can run, that a dose of Si or B limits itself, and that just one layer of a compound film can react in a cycle, and mixes freely. It also assumes that H and a co-reactant's own species don't crowd the precursor's, though in DFT's layers they do. Many windows rest on that, so a note gives rev-vdW-DF2's value with shared crowding where it differs. Each cycle has its own list of steps, whose choice can change a carbon-bearing precursor's growth hundreds of times, and decide whether there is any. A full layer can jam, since a step's products need their whole size in it, which can give a false lack of growth. Growth can be very sensitive to those sizes: making one residue 7% smaller cut one cycle's a hundredfold, and giving fragments that differ only in H their own sizes, in place of one, moved some onsets by over 200 K, in several functionals alike. Growth counts as the film's where it's near its composition, the precursor doesn't go on depositing with its residues, and no one foreign solid stays favoured, with over one atom a nm² of its foreign elements on the face, through all the doses (in unlimited growth, the precursor's) of the last cycle, or of most of the last ones where they swing. One usually is after some dose, so a real film may be impure. Growth doesn't count as self-limited where a longer dose of the precursor, or of a co-reactant with Al or Zn, was found to raise the deposit steeply, to several layers. All four functionals put every checked deposition from a halide, a carbonyl or RuO4 too far uphill, by about half of its enthalpy's mean size, so a lack of growth, or etching, may be false even where they agree. This model missed our pass mark against published processes (70% of each outcome right, and temperatures within 50 K, better than guessing their median and 75% in order). So did an earlier version, whose cases guided its changes. It ran at its own doses, on flat faces, and is fitted to no case, but wasn't built blind to any. Growth counted, self-limited or not, at any temperature that the paper tried, unless one foreign solid stayed favoured. The figures are rev-vdW-DF2's. Its new cases are too few for a pass. Of 6 processes that grew the metal, it grew it in 3, but all of those are just old cases with one more dose. In 6 that grew an oxide or a nitride, it grew no metal, but nothing else either. For 7 precursors, its temperatures of decomposition were a mean 219 K from the published ones (42% of the absolute temperature; +162 K with its sign), or 120 K (23%; +40 K) if their carbon can become graphite, against 85 K for guessing their median. Many of the published ones are only upper bounds, and one is disputed. On the old cases, which are no test of the changes, it grew the metal in 19 of the 24 that did (RPBE in 4, and rev-vdW-DF2 in 2 if every adsorbate crowds every other), and wrongly in 3 of the 11 that didn't. It was off by 78 K (16%; +58 K) in 18 lowest reported temperatures of growth, against 47 K for guessing, and by 267 K (50%; +255 K) in 8 of decomposition, or 126 K (24%; +37 K) with graphite, against 86 K. Temperatures outside 50 to 650 °C count as those ends, and without graphite 9 of the 15 precursors didn't decompose below 650 °C. Most of the processes that grew the metal burn the ligands of Ru, Rh or Ir, and none confirms the model's growth from a chloride, or of a silicide or an aluminide. The model also missed our pass mark on published processes for Co, Cu, Ni, Pt, W and four nitrides, with no silicide or aluminide among them. They were listed beforehand, but the model was then changed after runs on closely related cycles, and a few weren't calculated. In rev-vdW-DF2 it grew the metal in 13 of 15 that did (7 if every adsorbate crowds every other, and 4 in RPBE), though two of those were only a Cu precursor's own decomposition. The count stayed at 13 until more of nitrogen's steps were added, which made it 14, but that came after these results had been seen, so the gain is no test. It grew the metal in just 2 of 12 more that had been set aside as poorer tests. It grew a conducting nitride in 2 of 10 that did, and only from 450 °C. Of 28 that gave an oxide, another nitride or nothing, it wrongly grew the conductor in 11 (4 with that crowding), and nothing in 14. With O₂ or O₃ as the only co-reactant, all 12 processes of Co, Cu, Ni and W really gave oxides, but it gave the metal in 7. It was off by a mean 122 K (23% of the absolute temperature; +89 K with its sign) in 11 lowest reported temperatures of growth, most of all on the nitrides, against 79 K for guessing their median. In 11 temperatures of decomposition, many only bounds and none on Cu or Ni, it was off by 264 K (51%; +264 K), or 135 K (26%; +84 K) with graphite, against 66 K. Those figures count as 650 °C the 2 that didn't grow below that, and the 7 that didn't decompose (1 with graphite)."], "members": [{"member": "Si2Cl6 and then H2", "note": "In rev-vdW-DF2 at 500 °C more of the metal goes into ZrSi than into ZrSi2. It counts as the film because the whole deposit is within 9 at.% of its composition.", "rev-vdW-DF2": 0.0, "r²SCAN+rVV10": 0.0, "optB88-vdW": 0.0, "RPBE": 0.0}, {"member": "Si2H6", "note": "With shared crowding, 50 K. ", "r²SCAN+rVV10": 0.0, "RPBE": 0.0}, {"member": "Si3H8", "note": "With shared crowding, 50 K. ", "r²SCAN+rVV10": 0.0, "RPBE": 0.0}, {"member": "SiCl4 and then H2", "rev-vdW-DF2": 0.0, "r²SCAN+rVV10": 0.0, "optB88-vdW": 0.0, "RPBE": 0.0}, {"member": "SiH2Cl2", "rev-vdW-DF2": 0.0, "r²SCAN+rVV10": 0.0, "optB88-vdW": 0.0, "RPBE": 0.0}, {"member": "SiH2I2", "note": "Near or below the simulated amounts of I*, DFT's layers rebuild the face or react, so their saturation is unsure, and a real face may go on reacting.", "rev-vdW-DF2": 0.0, "r²SCAN+rVV10": 0.0, "optB88-vdW": 0.0, "RPBE": 0.0}, {"member": "SiH3CH3", "rev-vdW-DF2": 0.0, "r²SCAN+rVV10": 0.0, "optB88-vdW": 0.0, "RPBE": 0.0}, {"member": "SiH3Cl", "note": "With shared crowding, 0 K. ", "r²SCAN+rVV10": 0.0, "RPBE": 0.0}, {"member": "SiH3N(CH3)2", "note": "With shared crowding, 25 K. Near or below the simulated amounts of N*, DFT's layers rebuild the face or react, so their saturation is unsure, and a real face may go on reacting.", "rev-vdW-DF2": 0.0, "r²SCAN+rVV10": 0.0, "optB88-vdW": 0.0, "RPBE": 0.0}, {"member": "SiH4", "note": "With shared crowding, 25 K. ", "r²SCAN+rVV10": 0.0, "RPBE": 0.0}, {"member": "SiH4 and then H2", "note": "With shared crowding, 25 K. ", "r²SCAN+rVV10": 0.0, "RPBE": 0.0}, {"member": "SiHCl3 and then H2", "note": "In rev-vdW-DF2 at 375 °C a dose converts or removes nearly all of the main solid in the one layer within reach, so with a deeper reach it might go on. Near or below the simulated amounts of Cl*, DFT's layers rebuild the face or react, so their saturation is unsure, and a real face may go on reacting.", "rev-vdW-DF2": 0.0, "r²SCAN+rVV10": 0.0, "optB88-vdW": 0.0, "RPBE": 0.0}]}]}